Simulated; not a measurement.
{"material": "Fm-3m MgS(100) on I-4 Cu₂ZnSnSe₄(001)", "family": "junctions of semiconductors and insulators", "design": {"substrate": "Cu2ZnSnSe4", "film": "MgS", "fit": 1}, "method": "One abrupt interface between two stoichiometric slabs in vacuum, at 0 K, with the film strained to the substrate. Indices are on the axes of each space group's standard setting. Each crystal was relaxed beforehand in r²SCAN+rVV10 in VASP. The learned potential PET-MAD ranked its faces and endings, and with D3 chose the arrangement, and but for magnetic metals and some other magnets set the film's thinning and inner displacements and each slab's far face, which DFT holds as they are. r²SCAN+rVV10 in our DFT code (PAW, 480 eV, dipole correction) relaxed up to 6 Å on each side of the interface, and the same atoms of each slab alone, for up to three pairs of endings. The values are those of the pair with the highest work of separation less the cost of its two cuts, which is the potential's less what the bare slabs gain in DFT. Band edges are those of the unstrained bulk crystals in HSE06, plus any spin–orbit shift from r²SCAN in VASP, lined up by the atoms' potentials in each slab's middle, and followed to the interface along any field there.", "check_against_measurements": {"summary": "The valence offsets were compared with published measurements on 103 pairs, whatever face was measured, and the conduction offsets on 40, many of them derived from measured gaps. They were 0.91 and 0.93 eV off (root mean square). Half of the valence offsets were within 0.38 eV, but 19 missed by over 1 eV, and the worst by 3.9 eV. Sorted afterwards, those with a face that is said to be made neutral by a partly filled plane, or with a warning of a field, did no better than predicting no change, and those with a gap of over 6 eV were about 1.2 eV off. The work and the dipole are unchecked. About a fifth of the library was added after this comparison: most of its magnets, ordered alloys and semimetals, every crystal of over 24 atoms, and those with Pr, Nd or a noble gas.", "properties": {"valence offset": {"bar": "missed, with a mean error in a change of 0.92 eV, against a bar of 0.35 and 1.76 for predicting no change", "least_change_taken_as_resolved": "0.95 eV"}, "conduction offset": {"bar": "missed, with a mean error in a change of 0.70 eV, against a bar of 0.35 and 1.42 for predicting no change", "least_change_taken_as_resolved": "0.95 eV"}}}, "warnings": ["Nothing tests how far the two crystals would react in time, or whether this interface could be grown. Other faces, endings or oxygen contents can give very different values."], "caution": "Some of these results are doubtful; see the notes after them.", "substrate": {"formula": "Cu2ZnSnSe4", "space_group": "I-4", "lattice_lengths_A": [5.678, 5.678, 11.33], "face": "(001)", "cells_in_the_ending": 2, "outer_planes_before_relaxing": "CuSn, Se₄ at 1.5 Å, Cu₂Zn₂ at 2.8 Å", "on_the_relaxed_bare_face": "each element's outermost atom lies at a depth of 0.0 Å for Sn, 0.4 Å for Cu, 0.5 Å for Se and 1.8 Å for Zn", "hse06_gap_eV": 0.76, "r2scan_rvv10_gap_without_spin_orbit_coupling_eV": 0.08, "spin_orbit_coupling_included": true, "bare_ionisation_energy_eV": 5.89, "bare_electron_affinity_eV": 5.13}, "film": {"formula": "MgS", "space_group": "Fm-3m", "lattice_lengths_A": [5.18, 5.18, 5.18], "face": "(100)", "cells_in_the_ending": 1, "outer_planes_before_relaxing": "MgS, MgS at 2.6 Å", "on_the_relaxed_bare_face": "each element's outermost atom lies at a depth of 0.0 Å for S and 0.2 Å for Mg", "note": "The lattice lengths are the unstrained crystal's, and the bare levels the strained film's.", "hse06_gap_eV": 3.83, "r2scan_rvv10_gap_without_spin_orbit_coupling_eV": 3.46, "spin_orbit_coupling_included": false, "bare_ionisation_energy_eV": 6.01, "bare_electron_affinity_eV": 2.18}, "fit": "5 cells of MgS(100) on 2 of Cu₂ZnSnSe₄(001), with [031] along [110], in 64.5 Å² and 134 atoms; the film is strained by −1.9% and −1.9% in the plane and +1.4% along its normal", "values": {"valence_offset_eV": -0.71, "conduction_offset_eV": 2.37, "work_of_separation_J_per_m2": 0.45, "shortest_distance_across_A": 2.39, "interface_dipole_eV": -0.59, "alignment": "straddling (type I), with the lower conduction edge in Cu₂ZnSnSe₄ and the higher valence edge in Cu₂ZnSnSe₄"}, "standard_errors": {}, "definitions": {"valence_offset_eV": "The film's valence edge less the substrate's.", "conduction_offset_eV": "The film's conduction edge less the substrate's.", "work_of_separation_J_per_m2": "The energy to part the interface into two relaxed slabs, with the film still strained.", "shortest_distance_across_A": "The shortest distance between an atom of the substrate and one of the film.", "interface_dipole_eV": "How far joining raises the film's levels against the substrate's, from where a common vacuum level puts them."}, "search": ["the learned potential PET-MAD, with D3's dispersion, relaxed 32 placings of 2 pairs of endings, and has a work of separation of 0.54 J/m² for this one", "Cu₂ZnSnSe₄(001) is made neutral by a partly filled outer plane, and ends, before relaxing and in 2 cells of its face, in CuSn, Se₄ at 1.5 Å, Cu₂Zn₂ at 2.8 Å", "MgS ends, before relaxing and in one cell of its face, in MgS, MgS at 2.6 Å"], "other_endings": ["in the same DFT with Cu₂ZnSnSe₄ ending in CuZn, Se₄ at 1.4 Å, Cu₂Sn₂ at 2.8 Å, which ranks 0.18 J/m² behind: valence offset −1.50 eV, conduction offset +1.57 eV, dipole −0.82 eV and work of separation 0.33 J/m², with a bare ionisation energy of 5.33 eV for Cu₂ZnSnSe₄ and S–Zn nearest across (its joined cell's furthest atom, of Mg, moved 1.08 Å; less sure, for a rearranged bare slab)"], "bonding": "shortest distance across 2.39 Å (S–Cu, the film's atom first); contacts within 1.17 times their covalent radii and 0.7 Å of both atoms' shortest: S–Cu 1.6 per nm² at 2.39 Å, S–Sn 1.6 per nm² at 2.75 Å, Mg–Se 3.1 per nm² at 2.89–3.05 Å, Mg–Sn 1.6 per nm² at 2.92 Å, Mg–Cu 1.6 per nm² at 2.98 Å", "structure": {"cell_A": [[5.678, 5.678, 0.0], [-5.678, 5.678, 0.0], [0.0, 0.0, 53.76]], "symbols": "Cu Sn Se Se Se Se Cu Zn Cu Zn Se Se Se Se Cu Sn Cu Sn Se Se Se Se Cu Zn Cu Zn Se Se Se Se Cu Sn Cu Sn Se Se Se Se Cu Zn Cu Zn Se Se Se Se Cu Sn Cu Sn Se Se Se Se Cu Zn Cu Zn Se Se Se Se Cu Sn Mg S Mg S Mg S Mg S Mg S Mg S Mg S Mg S Mg S Mg S Mg S Mg S Mg S Mg S Mg S Mg S Mg S Mg S Mg S Mg S Mg S Mg S Mg S Mg S Mg S Mg S Mg S Mg S Mg S Mg S Mg S Mg S Mg S Mg S Mg S", "substrate_atoms": 64, "positions_from_the_learned_potential_A": [[2.2, 5.09, 8.81], [-0.95, 7.68, 6.97], [4.33, 4.4, 8.07], [-3.67, 6.54, 8.19], [-2.01, 4.74, 8.2], [1.36, 7.19, 8.22], [-2.69, 8.42, 9.4], [-5.53, 5.64, 9.58], [-2.83, 2.93, 9.59], [-0.18, 5.69, 9.57], [1.36, 9.81, 11.06], [-1.32, 1.53, 10.87], [1.36, 4.11, 10.88], [-1.36, 7.23, 11.05], [-0.0, 2.84, 12.44], [-2.84, 5.68, 12.44], [-0.0, 8.52, 12.44], [2.84, 5.68, 12.44], [1.32, 1.47, 13.91], [-1.32, 9.88, 13.91], [1.32, 7.15, 13.91], [-1.32, 4.21, 13.91], [0.0, 11.36, 15.27], [-2.84, 8.52, 15.27], [-0.0, 5.68, 15.27], [2.84, 8.52, 15.27], [-1.47, 7.0, 16.63], [1.47, 4.36, 16.63], [4.21, 7.0, 16.63], [-4.21, 4.36, 16.63], [2.84, 5.68, 18.1], [-0.0, 8.52, 18.1], [-2.84, 5.68, 18.1], [0.0, 2.84, 18.1], [4.16, 4.31, 19.58], [-4.16, 7.04, 19.58], [-1.52, 4.31, 19.58], [1.52, 7.04, 19.58], [-2.84, 8.52, 20.94], [0.0, 11.36, 20.94], [2.84, 8.52, 20.94], [-0.0, 5.68, 20.94], [1.37, 9.84, 22.29], [-1.37, 1.52, 22.29], [1.37, 4.16, 22.29], [-1.37, 7.2, 22.29], [-0.0, 2.85, 23.79], [-2.83, 5.68, 23.8], [-0.04, 8.56, 23.76], [2.84, 5.68, 23.8], [1.4, 1.55, 25.24], [-1.3, 9.93, 25.25], [1.16, 7.05, 25.17], [-1.39, 4.13, 25.26], [-0.08, 0.21, 26.59], [-2.64, 8.37, 26.74], [0.01, 5.52, 26.74], [2.46, 8.55, 26.59], [-0.84, 7.38, 27.99], [1.62, 4.13, 28.04], [3.86, 6.99, 27.84], [-4.3, 4.59, 27.92], [-2.39, 5.74, 28.66], [-0.85, 3.56, 28.66], [-4.94, 5.61, 46.6], [-0.39, 2.2, 46.79], [-0.39, 2.21, 44.16], [1.88, 3.34, 44.07], [-1.53, 4.48, 41.48], [-0.39, 2.21, 41.48], [-0.39, 2.21, 38.85], [3.01, 6.75, 38.85], [-1.53, 4.48, 36.22], [-0.39, 2.21, 36.22], [-0.38, 2.2, 33.62], [-1.54, 4.48, 33.7], [-1.59, 4.55, 31.28], [-0.35, 2.22, 30.97], [-1.53, 4.48, 46.6], [-2.67, 6.75, 46.79], [-2.66, 6.75, 44.16], [-0.39, 7.88, 44.07], [1.88, 3.34, 41.48], [-2.66, 6.75, 41.48], [-2.66, 6.75, 38.85], [-4.94, 5.61, 38.85], [1.88, 3.34, 36.22], [-2.66, 6.75, 36.22], [-2.68, 6.77, 33.59], [1.88, 3.35, 33.59], [1.91, 3.43, 30.91], [-2.74, 6.73, 30.9], [-0.4, 7.89, 46.6], [4.15, 4.48, 46.79], [4.15, 4.48, 44.16], [-4.94, 5.61, 44.07], [3.01, 6.75, 41.48], [4.15, 4.48, 41.48], [4.15, 4.48, 38.85], [1.88, 3.34, 38.85], [3.01, 6.75, 36.22], [4.15, 4.48, 36.22], [4.16, 4.47, 33.52], [3.05, 6.74, 33.61], [3.01, 6.7, 30.93], [4.17, 4.48, 30.92], [3.01, 6.75, 46.6], [1.88, 9.02, 46.79], [1.88, 9.02, 44.16], [-1.53, 4.48, 44.07], [-4.94, 5.61, 41.48], [1.88, 9.02, 41.48], [1.88, 9.02, 38.85], [-0.39, 7.88, 38.85], [-4.94, 5.61, 36.22], [1.88, 9.02, 36.22], [1.85, 8.98, 33.58], [-4.93, 5.61, 33.59], [-4.92, 5.5, 30.95], [1.92, 8.95, 31.04], [1.88, 3.34, 46.6], [0.74, 5.61, 46.79], [0.74, 5.61, 44.16], [3.01, 6.75, 44.07], [-0.39, 7.88, 41.48], [0.74, 5.61, 41.48], [0.74, 5.61, 38.85], [-1.53, 4.48, 38.85], [-0.39, 7.88, 36.22], [0.74, 5.61, 36.22], [0.76, 5.64, 33.57], [-0.42, 7.88, 33.6], [-0.4, 7.88, 30.78], [0.7, 5.63, 31.04]], "relaxed_positions_A": [[2.2, 5.09, 8.81], [-0.95, 7.68, 6.97], [4.33, 4.4, 8.07], [-3.67, 6.54, 8.19], [-2.01, 4.74, 8.2], [1.36, 7.19, 8.22], [-2.69, 8.42, 9.4], [-5.53, 5.64, 9.58], [-2.83, 2.93, 9.59], [-0.18, 5.69, 9.57], [1.36, 9.81, 11.06], [-1.32, 1.53, 10.87], [1.36, 4.11, 10.88], [-1.36, 7.23, 11.05], [0.0, 2.84, 12.44], [-2.84, 5.68, 12.44], [0.0, 8.52, 12.44], [2.84, 5.68, 12.44], [1.32, 1.47, 13.91], [-1.32, 9.88, 13.91], [1.32, 7.15, 13.91], [-1.32, 4.21, 13.91], [0.0, 11.36, 15.27], [-2.84, 8.52, 15.27], [0.0, 5.68, 15.27], [2.84, 8.52, 15.27], [-1.47, 7.0, 16.63], [1.47, 4.36, 16.63], [4.21, 7.0, 16.63], [-4.21, 4.36, 16.63], [2.84, 5.68, 18.1], [0.0, 8.52, 18.1], [-2.84, 5.68, 18.1], [0.0, 2.84, 18.1], [4.16, 4.31, 19.58], [-4.16, 7.04, 19.58], [-1.52, 4.31, 19.58], [1.52, 7.04, 19.58], [-2.84, 8.52, 20.94], [0.0, 11.36, 20.94], [2.84, 8.52, 20.94], [0.0, 5.68, 20.94], [1.37, 9.84, 22.29], [-1.37, 1.52, 22.29], [1.37, 4.16, 22.29], [-1.37, 7.2, 22.29], [0.01, 2.85, 23.78], [-2.83, 5.68, 23.79], [-0.05, 8.58, 23.74], [2.85, 5.67, 23.78], [1.39, 1.55, 25.24], [-1.3, 9.9, 25.25], [1.19, 7.08, 25.12], [-1.35, 4.16, 25.24], [-0.08, 0.19, 26.58], [-2.66, 8.38, 26.75], [0.07, 5.59, 26.68], [2.54, 8.55, 26.52], [-0.91, 7.32, 28.01], [1.63, 4.19, 28.03], [3.91, 7.02, 27.81], [-4.27, 4.55, 27.83], [-2.5, 5.72, 28.75], [-0.82, 3.58, 28.67], [-4.96, 5.62, 46.68], [-0.41, 2.21, 46.87], [-0.41, 2.21, 44.23], [1.86, 3.34, 44.14], [-1.55, 4.48, 41.55], [-0.41, 2.21, 41.55], [-0.41, 2.21, 38.93], [2.99, 6.75, 38.93], [-1.55, 4.48, 36.3], [-0.41, 2.21, 36.3], [-0.4, 2.21, 33.69], [-1.56, 4.48, 33.75], [-1.59, 4.54, 31.32], [-0.37, 2.23, 31.02], [-1.55, 4.48, 46.68], [-2.69, 6.75, 46.87], [-2.69, 6.75, 44.23], [-0.41, 7.89, 44.14], [1.86, 3.34, 41.55], [-2.68, 6.75, 41.55], [-2.68, 6.75, 38.93], [-4.96, 5.62, 38.93], [1.86, 3.34, 36.3], [-2.68, 6.75, 36.3], [-2.69, 6.77, 33.69], [1.86, 3.34, 33.64], [1.9, 3.43, 30.98], [-2.75, 6.73, 30.9], [-0.42, 7.89, 46.68], [4.13, 4.48, 46.87], [4.13, 4.48, 44.23], [-4.96, 5.61, 44.14], [2.99, 6.75, 41.55], [4.13, 4.48, 41.55], [4.13, 4.48, 38.93], [1.86, 3.34, 38.93], [2.99, 6.75, 36.3], [4.13, 4.48, 36.3], [4.14, 4.47, 33.59], [3.03, 6.75, 33.67], [2.99, 6.72, 31.03], [4.16, 4.49, 30.97], [2.99, 6.75, 46.68], [1.86, 9.02, 46.87], [1.86, 9.02, 44.23], [-1.55, 4.48, 44.14], [-4.96, 5.62, 41.55], [1.86, 9.02, 41.55], [1.86, 9.02, 38.93], [-0.41, 7.89, 38.93], [-4.96, 5.62, 36.3], [1.86, 9.02, 36.3], [1.82, 8.98, 33.63], [-4.94, 5.62, 33.66], [-4.96, 5.54, 31.07], [1.89, 8.97, 31.07], [1.86, 3.34, 46.68], [0.72, 5.61, 46.87], [0.72, 5.62, 44.23], [2.99, 6.75, 44.14], [-0.41, 7.89, 41.55], [0.72, 5.62, 41.55], [0.72, 5.62, 38.93], [-1.55, 4.48, 38.93], [-0.41, 7.89, 36.3], [0.72, 5.62, 36.3], [0.74, 5.64, 33.64], [-0.44, 7.88, 33.66], [-0.4, 7.89, 30.8], [0.69, 5.64, 31.1]], "largest_force_eV_per_A": 0.079}, "notes_on_the_results": {"known_limit": "Our DFT code often warns that a k-mesh, which is shifted off Γ, lacks the crystal's symmetry. For 107 bulk crystals with that warning, the HSE06 gaps were within 0.1 eV of VASP's. Its effect on the slabs is untested. ", "warnings": ["The slab of Cu₂ZnSnSe₄ carries a field, by which its levels are put 0.18 eV higher at the interface than in its middle. The values are less sure for that.", "Cu₂ZnSnSe₄'s bare levels, and so the dipole, are those of its partly filled plane, and may be far from a real surface's. So may the line-up, where the crystals hardly bond.", "r²SCAN all but closes Cu₂ZnSnSe₄'s gap, so its edges are less sure.", "The joined cell has next to no gap in r²SCAN, so the offsets depend on how the states there are filled.", "The joined cell has rearranged, moving an atom of Sn in Cu₂ZnSnSe₄ by 1.3 Å, and another search could end elsewhere.", "Alone, the slab of Cu₂ZnSnSe₄ has rearranged, moving an atom of Sn by 1.5 Å, much as in the joined cell. Its bare levels are that slab's, and the work is measured against it."]}, "run_times": ["structure search with the learned potential PET-MAD and D3 (134 atoms): 341 s on 16 vCPUs (AMD EPYC).", "r²SCAN+rVV10 potentials and edges of a bulk crystal in our DFT code, 2 runs (2 to 8 atoms): 3 to 9 s each on 16 vCPUs (AMD EPYC).", "HSE06 band edges of a bulk crystal in our DFT code, 2 runs (2 to 8 atoms): 4 to 23 s each on 16 vCPUs (AMD EPYC, Intel Xeon).", "r²SCAN+rVV10 relaxation of a slab in our DFT code, 5 runs (64 to 134 atoms): 45 to 316 s each on 16 vCPUs (AMD EPYC, Intel Xeon).", "r²SCAN+rVV10 single point of a slab in our DFT code, 5 runs (64 to 134 atoms): 50 to 370 s each on 16 vCPUs (AMD EPYC, Intel Xeon)."]}